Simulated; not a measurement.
{"subject": "Diffusion of Zr along the coincidence interface of Cu(111) with Ta-terminated WC-type TaN(0001)", "series": ["Solutes and the host's own atoms diffusing along the coincidence interface of Cu(111) with Ta-terminated WC-type TaN(0001), in which the moving element changes", "Diffusion of Zr along interfaces of Cu (fcc), in which the liner or cap changes"], "method": "Plane-wave PAW r²SCAN, at a cutoff of 510 eV, with no spin–orbit coupling, zero-point energy, tunnelling or entropy. The periodic cell has 147 sites and one defect, 8.8 Å from its images. Its size is fixed, as are the atoms at its second interface, 14.7 Å away through the Cu and 11.0 Å on the other side. The perfect crystal's cell has 108 sites, and meshes that are about as dense. A learned potential proposed the defect's forms and the hops between them, some of several atoms at once, from 4.5 Å into the Cu, where heights are negative, to 1.0 Å beyond the interface. The guest wasn't tried on the sites of the TaN or inside that, where it may lie lower. An optimiser of ours then relaxed on r²SCAN's forces the forms that might be lowest, and the forms and saddles of the lowest routes, aiming at 0.03 eV/Å, on 6 k-points and with a Gaussian smearing of 0.25 eV. Those runs had no spin. Hops in which atoms pass from site to site in a ring round the cell were left out. Each relaxed hop was traced from end to end, in steps that move no atom by more than about 1 Å, so a short one may have no points but its ends and its top. No frequencies were calculated. Each energy is a single point on 33 k-points, with a search for lower electronic states, extrapolated from a smearing of 0.15 eV. There the program solves a few k-points and interpolates to the rest, and the search's trials take a coarser mesh. The other methods are such single points on r²SCAN's deciding structures, on 33 k-points, scaled to their own volume of Cu: PBEsol (480 eV, lengths × 0.9964) and RPBE (480 eV, lengths × 1.0269). Lengths, charges and moments are r²SCAN's. A route is a chain of hops that carries Zr on without end, at least partly along the named direction, and its migration barrier is its highest point over that defect's lowest form. A guest and its vacancy or extra atom travel together, within about half the cell's width, so routes on which they part are left out. Each activation energy counts from the lowest state in its own cell, so where the interface binds the mover it can have a higher one than the crystal and still carry more. An activation energy adds the cost of forming that defect from the lowest state of Zr in the same cell, with the host's atoms taken from or given to the perfect crystal.", "known_errors": "In random cases without a gap, a second search, twice as hard and on another potential, changed the easiest direction's value by 0.03 eV on average (2% of the mean value), and by over 0.1 eV in 4 of 32, and the other direction's by 0.02 eV on average (1% of the mean value), and by over 0.1 eV in 3 of 32. In tests, mostly of metals' grain boundaries, a new search in a cell of about twice the area changed the easiest direction's value by 0.15 eV on average (8% of the mean value), and by over 0.1 eV in 7 of 12, and the other direction's by 0.13 eV on average (6% of the mean value), and by over 0.1 eV in 3 of 11. One ordered boundary or interface at 0 K isn't a real one, which is more disordered and has many routes.", "lab_check": "This sort missed its lab check, of activation energies along wires' interfaces. Differences between liners or caps were off by 0.39 eV, or 128% of their measured size. Real liners and caps are often amorphous, and ours are crystals.", "clean_interface": {"method": "r²SCAN", "surface_cells_of_wire_and_partner": [4, 3], "angle_between_their_shortest_lattice_vectors_deg": 30.0, "wire_strain_percent": 0, "partner_principal_strains_percent": [-0.6, -0.6], "wire_thickness_A": 14.7, "partner_thickness_A": 11.0, "wire_atoms_in_a_full_layer": 12, "wire_atoms_added_at_the_interface": 0, "wires_outer_layers": [{"atoms": 12, "spacing_from_the_partners_first_layer_A": 2.31}], "pairs_across_the_interface": {"Cu-N": {"shortest_A": 3.84}, "Cu-Ta": {"shortest_A": 2.54, "within_3.62_A": {"pairs_per_nm2": 54.2, "mean_A": 2.9}}}, "work_of_separation_J_m2": 3.86, "work_of_parting_one_layer_within_the_wire_J_m2": 3.1, "found_by": "learned potentials' searches over translations and the number of the wire's atoms, with the lowest forms relaxed in r²SCAN. The orientation and termination were chosen, and the interface was kept sharp."}, "in_the_perfect_crystal": [{"defect": "Zr on a site", "searched": {"PET-MAD": {"starts": 5, "forms": 1}, "r²SCAN": {"forms": 1}}, "forms": [{"form": "A", "Zr": {"neighbours_A": {"Cu": [2.63, 2.63, 2.63, 2.63, 2.63, 2.63, 2.63, 2.63, 2.63, 2.64, 2.64, 2.64]}, "next_atom_beyond_those_A": 3.56, "Voronoi_volume_A3": 12.9, "from_the_nearest_Cu_site_A": 0.0, "Bader_charge_e": 1.51}, "over_the_lowest_form_eV": {"r²SCAN": 0.0}}], "lowest_form_over_the_lowest_state_of_Zr_here_eV": {"r²SCAN": 0.0, "PBEsol": 0.0, "RPBE": 0.0}}, {"defect": "Zr in place of Cu, with one Cu vacancy", "searched": {"PET-MAD": {"starts": 20, "forms": 6, "paths": 9}, "r²SCAN": {"forms": 2, "paths": 2}}, "forms": [{"form": "A", "Zr": {"neighbours_A": {"Cu": [2.57, 2.57, 2.57, 2.57, 2.64, 2.64, 2.74, 2.74, 2.74, 2.74, 2.83]}, "next_atom_beyond_those_A": 3.25, "Voronoi_volume_A3": 14.6, "from_the_nearest_Cu_site_A": 0.35, "Bader_charge_e": 1.55}, "emptiest_Cu_site_before_it_was_emptied": {"neighbours_A": {"Cu": [2.53, 2.53, 2.53, 2.53, 2.53, 2.53, 2.53, 2.53, 2.53, 2.53, 2.53, 2.53]}, "next_atom_beyond_those_A": 3.58, "Voronoi_volume_A3": 11.4}, "nearest_atom_to_that_site_now_A": 2.18, "Zr_to_that_A": 2.18, "over_the_lowest_form_eV": {"r²SCAN": 0.0}}, {"form": "B", "Zr": {"neighbours_A": {"Cu": [2.62, 2.63, 2.63, 2.63, 2.63, 2.63, 2.63, 2.64, 2.64, 2.64, 2.65, 2.65]}, "next_atom_beyond_those_A": 3.54, "Voronoi_volume_A3": 12.9, "from_the_nearest_Cu_site_A": 0.03, "Bader_charge_e": 1.51}, "emptiest_Cu_site_before_it_was_emptied": {"neighbours_A": {"Cu": [2.53, 2.53, 2.53, 2.53, 2.53, 2.53, 2.53, 2.53, 2.53, 2.53, 2.53, 2.53]}, "next_atom_beyond_those_A": 3.58, "Voronoi_volume_A3": 11.4}, "nearest_atom_to_that_site_now_A": 2.42, "Zr_to_that_A": 4.36, "over_the_lowest_form_eV": {"r²SCAN": 0.24}}], "lowest_form_over_the_lowest_state_of_Zr_here_eV": {"r²SCAN": 0.86, "PBEsol": 0.96, "RPBE": 0.81}, "main_hops": [{"hop": 1, "between_forms": ["A", "A"], "atoms_that_move_A": [["Zr", 1.84]], "Zr_at_the_top": {"neighbours_A": {"Cu": [2.49, 2.49, 2.5, 2.5, 2.8, 2.81, 2.81, 2.81]}, "next_atom_beyond_those_A": 3.27, "Voronoi_volume_A3": 15.7, "Bader_charge_e": 1.59}, "top_over_its_two_ends_eV": {"r²SCAN": [0.28, 0.28]}, "top_over_the_lowest_form_eV": {"r²SCAN": 0.28}}, {"hop": 2, "between_forms": ["A", "B"], "atoms_that_move_A": [["Cu", 2.4]], "Cu_at_the_top": {"neighbours_A": {"Cu": [2.33, 2.34, 2.35, 2.35]}, "next_atom_beyond_those_A": 2.7, "Voronoi_volume_A3": 14.4, "Bader_charge_e": -0.0}, "top_over_its_two_ends_eV": {"r²SCAN": [0.7, 0.45]}, "top_over_the_lowest_form_eV": {"r²SCAN": 0.7}}], "lowest_route_in_any_direction": {"hops_in_a_repeat": 7, "repeat_A": 2.53, "highest_hop": 2, "migration_barrier_eV": {"r²SCAN": 0.7, "PBEsol": 0.71, "RPBE": 0.58}}}, {"defect": "Zr as an interstitial, or on a site beside an interstitial Cu atom", "not_calculated": "The learned potential put this defect's forms, and any routes that it found, over 1 eV above another's."}], "at_the_interface": [{"defect": "Zr on a site", "searched": {"PET-MAD": {"starts": 20, "forms": 4}, "r²SCAN": {"forms": 3}}, "forms": [{"form": "A", "Zr": {"height_A": -1.25, "neighbours_A": {"Cu": [2.53, 2.57, 2.65, 2.66, 2.66, 2.67, 2.68, 2.68, 2.69], "Ta": [2.68]}, "next_atom_beyond_those_A": 3.24, "Voronoi_volume_A3": 14.2, "from_the_nearest_Cu_site_A": 0.22, "Bader_charge_e": 1.34}, "over_the_lowest_form_eV": {"r²SCAN": 0.0}}], "lowest_form_over_the_lowest_state_of_Zr_here_eV": {"r²SCAN": 0.0, "PBEsol": 0.0, "RPBE": 0.0}}, {"defect": "Zr in place of Cu, with one Cu vacancy", "searched": {"PET-MAD": {"starts": 96, "forms": 55, "paths": 92}, "r²SCAN": {"forms": 8, "paths": 8, "further_tops_looked_at": 4}}, "forms": [{"form": "A", "Zr": {"height_A": -2.81, "neighbours_A": {"Cu": [2.6, 2.61, 2.62, 2.63, 2.64, 2.68, 2.72, 2.75, 2.81, 2.82, 2.84, 2.89, 2.91, 2.92]}, "next_atom_beyond_those_A": 3.73, "Voronoi_volume_A3": 13.9, "from_the_nearest_Cu_site_A": 0.46, "Bader_charge_e": 1.59}, "emptiest_Cu_site_before_it_was_emptied": {"height_A": -1.12, "neighbours_A": {"Cu": [2.36, 2.36, 2.36, 2.57, 2.57, 2.57, 2.7, 2.7, 2.7], "Ta": [2.82, 2.82, 2.82]}, "next_atom_beyond_those_A": 3.6, "Voronoi_volume_A3": 12.3}, "nearest_atom_to_that_site_now_A": 1.45, "Zr_to_that_A": 4.06, "host_atoms_well_off_their_sites": 3, "over_the_lowest_form_eV": {"r²SCAN": 0.0}}, {"form": "B", "Zr": {"height_A": -2.81, "neighbours_A": {"Cu": [2.6, 2.62, 2.62, 2.64, 2.65, 2.68, 2.73, 2.73, 2.8, 2.81, 2.86, 2.88, 2.9, 2.93]}, "next_atom_beyond_those_A": 3.75, "Voronoi_volume_A3": 13.9, "from_the_nearest_Cu_site_A": 0.45, "Bader_charge_e": 1.59}, "emptiest_Cu_site_before_it_was_emptied": {"height_A": -1.16, "neighbours_A": {"Cu": [2.36, 2.48, 2.54, 2.54, 2.54, 2.55, 2.55, 2.61, 2.7], "Ta": [2.54]}, "next_atom_beyond_those_A": 3.12, "Voronoi_volume_A3": 12.6}, "nearest_atom_to_that_site_now_A": 1.34, "Zr_to_that_A": 3.55, "host_atoms_well_off_their_sites": 8, "over_the_lowest_form_eV": {"r²SCAN": 0.02}}, {"form": "C", "Zr": {"height_A": -1.27, "neighbours_A": {"Cu": [2.49, 2.67, 2.67, 2.69, 2.88, 2.97, 3.02, 3.02, 3.03, 3.17], "Ta": [2.89, 3.03, 3.07]}, "next_atom_beyond_those_A": 3.23, "Voronoi_volume_A3": 16.4, "from_the_nearest_Cu_site_A": 0.51, "Bader_charge_e": 1.41}, "emptiest_Cu_site_before_it_was_emptied": {"height_A": -1.12, "neighbours_A": {"Cu": [2.36, 2.36, 2.36, 2.57, 2.57, 2.57, 2.7, 2.7, 2.7], "Ta": [2.82, 2.82, 2.82]}, "next_atom_beyond_those_A": 3.6, "Voronoi_volume_A3": 12.3}, "nearest_atom_to_that_site_now_A": 1.85, "Zr_to_that_A": 1.86, "over_the_lowest_form_eV": {"r²SCAN": 0.15}}, {"form": "D", "Zr": {"height_A": -1.28, "neighbours_A": {"Cu": [2.46, 2.66, 2.73, 2.76, 2.8, 2.8, 2.82, 2.83, 3.17], "Ta": [2.76, 3.03]}, "next_atom_beyond_those_A": 3.29, "Voronoi_volume_A3": 16.1, "from_the_nearest_Cu_site_A": 0.72, "Bader_charge_e": 1.39}, "emptiest_Cu_site_before_it_was_emptied": {"height_A": -1.16, "neighbours_A": {"Cu": [2.36, 2.48, 2.54, 2.54, 2.54, 2.55, 2.55, 2.61, 2.7], "Ta": [2.54]}, "next_atom_beyond_those_A": 3.12, "Voronoi_volume_A3": 12.6}, "nearest_atom_to_that_site_now_A": 1.4, "Zr_to_that_A": 2.01, "host_atoms_well_off_their_sites": 2, "over_the_lowest_form_eV": {"r²SCAN": 0.28}}, {"form": "E", "Zr": {"height_A": -1.24, "neighbours_A": {"Cu": [2.54, 2.56, 2.63, 2.69, 2.74, 2.77, 2.77, 2.79, 2.83], "Ta": [2.66]}, "next_atom_beyond_those_A": 3.25, "Voronoi_volume_A3": 14.9, "from_the_nearest_Cu_site_A": 0.2, "Bader_charge_e": 1.35}, "emptiest_Cu_site_before_it_was_emptied": {"height_A": -1.16, "neighbours_A": {"Cu": [2.36, 2.48, 2.54, 2.54, 2.54, 2.55, 2.55, 2.61, 2.7], "Ta": [2.54]}, "next_atom_beyond_those_A": 3.12, "Voronoi_volume_A3": 12.6}, "nearest_atom_to_that_site_now_A": 1.41, "Zr_to_that_A": 4.92, "host_atoms_well_off_their_sites": 1, "over_the_lowest_form_eV": {"r²SCAN": 0.44}}, {"form": "F", "Zr": {"height_A": -1.23, "neighbours_A": {"Cu": [2.56, 2.57, 2.62, 2.64, 2.68, 2.71, 2.75, 2.78, 2.93], "Ta": [2.63]}, "next_atom_beyond_those_A": 3.31, "Voronoi_volume_A3": 14.7, "from_the_nearest_Cu_site_A": 0.45, "Bader_charge_e": 1.35}, "emptiest_Cu_site_before_it_was_emptied": {"height_A": -1.16, "neighbours_A": {"Cu": [2.36, 2.48, 2.54, 2.54, 2.54, 2.55, 2.55, 2.61, 2.7], "Ta": [2.54]}, "next_atom_beyond_those_A": 3.12, "Voronoi_volume_A3": 12.6}, "nearest_atom_to_that_site_now_A": 1.74, "Zr_to_that_A": 4.66, "over_the_lowest_form_eV": {"r²SCAN": 0.49}}], "lowest_form_over_the_lowest_state_of_Zr_here_eV": {"r²SCAN": 0.11, "PBEsol": 0.15, "RPBE": 0.14}, "main_hops": [{"hop": 1, "between_forms": ["one that isn't listed", "one that isn't listed"], "atoms_that_move_A": [["Zr", 1.67], ["Cu", 1.28], ["Cu", 0.85]], "Zr_at_the_top": {"height_A": -1.25, "neighbours_A": {"Cu": [2.51, 2.63, 2.65, 2.69, 2.79, 2.85, 3.03, 3.05, 3.16], "Ta": [2.73, 3.08]}, "next_atom_beyond_those_A": 3.23, "Voronoi_volume_A3": 16.8, "Bader_charge_e": 1.36}, "top_over_the_lowest_form_eV": {"r²SCAN": 0.64}}, {"hop": 2, "between_forms": ["C", "one that isn't listed"], "atoms_that_move_A": [["Cu", 2.22], ["Cu", 1.99], ["Zr"]], "Zr_at_the_top": {"height_A": -1.24, "neighbours_A": {"Cu": [2.53, 2.61, 2.64, 2.67, 2.72, 2.89, 2.96, 3.08], "Ta": [2.72, 3.13, 3.15]}, "next_atom_beyond_those_A": 3.33, "Voronoi_volume_A3": 16.3, "Bader_charge_e": 1.34}, "top_over_the_lowest_form_eV": {"r²SCAN": 0.67}}, {"hop": 3, "between_forms": ["E", "D"], "atoms_that_move_A": [["Cu", 2.07], ["Zr", 2.0], ["Cu", 1.19], ["Cu", 1.18], ["Cu", 1.06], ["Cu"], ["Cu", 0.81]], "Zr_at_the_top": {"height_A": -1.26, "neighbours_A": {"Cu": [2.48, 2.68, 2.69, 2.71, 2.73, 2.87, 2.89, 2.97, 2.99, 3.14], "Ta": [2.7, 3.1]}, "next_atom_beyond_those_A": 3.46, "Voronoi_volume_A3": 15.8, "Bader_charge_e": 1.38}, "top_over_its_two_ends_eV": {"r²SCAN": [0.3, 0.46]}, "top_over_the_lowest_form_eV": {"r²SCAN": 0.73}}, {"hop": 4, "between_forms": ["C", "F"], "atoms_that_move_A": [["Cu", 2.28], ["Cu", 1.98], ["Zr", 0.91], ["Cu", 0.81]], "Zr_at_the_top": {"height_A": -1.26, "neighbours_A": {"Cu": [2.48, 2.64, 2.66, 2.7, 2.72, 2.75, 2.8, 2.89, 3.08, 3.23, 3.3], "Ta": [2.68, 3.27, 3.32]}, "next_atom_beyond_those_A": 3.76, "Voronoi_volume_A3": 15.3, "Bader_charge_e": 1.39}, "top_over_its_two_ends_eV": {"r²SCAN": [0.61, 0.26]}}], "lowest_route_along_[-101]": {"highest_hop": 4}, "lowest_route_along_[1-21]": {"highest_hop": 4}}, {"defect": "Zr as an interstitial, or on a site beside an interstitial Cu atom", "no_result": "No form of it was relaxed at the interface in an otherwise unchanged host."}], "result": {"in the perfect crystal": {"carried_in_r²SCAN_by": "Zr in place of Cu, with one Cu vacancy", "activation_energy_eV": {"r²SCAN": 1.55, "PBEsol": 1.67, "RPBE": 1.39}}, "along [-101]": {"carried_in_r²SCAN_by": "Zr in place of Cu, with one Cu vacancy", "activation_energy_eV": {"r²SCAN": 0.87, "PBEsol": 0.99, "RPBE": 0.79}}, "along [1-21]": {"carried_in_r²SCAN_by": "Zr in place of Cu, with one Cu vacancy", "activation_energy_eV": {"r²SCAN": 0.87, "PBEsol": 0.99, "RPBE": 0.79}}, "segregation_energy_eV_negative_if_bound": {"r²SCAN": -0.26, "PBEsol": -0.19, "RPBE": -0.38}, "with_the_segregation_energy_counted": {"about": "That difference plus the segregation energy is the change in the activation energy of the flux of Zr, while it's dilute and in equilibrium with the perfect crystal. A strongly bound one soon fills its sites, and then gains less."}, "log10_rates": {"about": "The common logarithm of (kT/h) exp(−E/kT), per second, with that activation energy as E. The prefactor is assumed, and entropies and correlation are left out, so it may be off by a few powers of ten.", "at_100_C": {"easiest direction": {"r²SCAN": 1.1, "PBEsol": -0.5, "RPBE": 2.2, "spread": 2.7}, "perfect crystal": {"r²SCAN": -8.0, "PBEsol": -9.7, "RPBE": -5.9, "spread": 3.8}}, "at_400_C": {"easiest direction": {"r²SCAN": 6.6, "PBEsol": 5.7, "RPBE": 7.2, "spread": 1.5}, "perfect crystal": {"r²SCAN": 1.5, "PBEsol": 0.6, "RPBE": 2.7, "spread": 2.1}}}}, "structures": {"of": "Zr in place of Cu, with one Cu vacancy, at the interface, relaxed in r²SCAN", "cell_A": [[7.5849, 4.3791, 0.0], [-7.5849, 4.3791, 0.0], [0.0, 0.0, 25.7241]], "interface_at_z_A": 12.86, "symbols": "N N N Ta Ta Ta N N N Ta Ta Ta N N N Ta Ta Ta Cu Cu Cu Cu Cu Cu Cu Cu Cu Cu Cu Cu Ta Ta Ta N N N Ta Ta Ta N N N Ta Ta Ta Ta Ta Ta N N N Ta Ta Ta N N N Ta Ta Ta Ta Ta Ta N N N Ta Ta Ta N N N Ta Ta Ta Cu Cu Cu Cu Cu Cu Cu Cu Cu Cu Cu Cu Cu Cu Cu Cu Cu Cu Cu Cu Cu Cu Cu Cu Cu Cu Cu Cu Cu Cu Cu Cu Cu Cu Cu Cu Cu Cu Cu Cu Cu Cu Cu Cu Cu Cu Cu Cu Cu Cu Cu Cu Cu Cu Cu Cu Cu Cu Cu Cu Cu Cu Cu Cu Cu Cu Cu Cu Cu Cu Zr", "lowest_form_A": [[2.48, 4.38, 21.23], [2.49, 1.46, 21.23], [-0.05, 2.93, 21.23], [1.62, 0.02, 22.7], [4.19, 1.46, 22.7], [1.63, 2.9, 22.7], [-0.05, 8.76, 21.23], [-0.04, 5.84, 21.23], [-2.58, 7.31, 21.23], [-0.9, 4.4, 22.7], [1.66, 5.84, 22.7], [-0.9, 7.28, 22.7], [5.01, 8.76, 21.23], [5.01, 5.84, 21.23], [2.48, 7.31, 21.23], [4.15, 4.4, 22.7], [6.72, 5.84, 22.7], [4.15, 7.28, 22.7], [0.8, 1.46, 24.98], [-0.38, 3.5, 25.01], [2.15, 3.8, 25.01], [3.15, 1.46, 25.01], [-1.73, 5.84, 24.98], [-2.91, 7.88, 25.01], [-0.38, 8.18, 25.01], [0.62, 5.84, 25.01], [3.32, 5.84, 24.98], [2.14, 7.88, 25.01], [4.68, 8.18, 25.01], [5.68, 5.84, 25.01], [1.64, -0.04, 13.99], [4.19, 1.46, 14.05], [1.66, 2.9, 13.93], [2.48, 4.37, 15.49], [2.48, 1.44, 15.46], [-0.04, 2.92, 15.44], [1.63, -0.0, 16.9], [4.16, 1.46, 16.92], [1.64, 2.91, 16.89], [5.01, -0.0, 18.36], [2.48, 1.46, 18.35], [-0.04, 2.92, 18.35], [1.64, 0.0, 19.8], [4.16, 1.46, 19.81], [1.64, 2.92, 19.8], [-0.89, 4.4, 14.02], [1.64, 5.84, 14.07], [-0.9, 7.28, 14.03], [-0.06, 8.76, 15.46], [-0.05, 5.84, 15.5], [-2.58, 7.3, 15.5], [-0.89, 4.37, 16.91], [1.64, 5.83, 16.92], [-0.89, 7.3, 16.91], [2.48, 4.37, 18.36], [-0.05, 5.84, 18.36], [-2.58, 7.3, 18.36], [-0.89, 4.38, 19.8], [1.64, 5.84, 19.81], [-0.89, 7.3, 19.81], [4.16, 4.38, 14.04], [6.67, 5.86, 13.96], [4.16, 7.29, 14.04], [5.01, 8.75, 15.5], [5.01, 5.84, 15.49], [2.48, 7.29, 15.5], [4.17, 4.38, 16.92], [6.7, 5.84, 16.89], [4.17, 7.3, 16.92], [7.54, 4.38, 18.35], [5.01, 5.84, 18.36], [2.48, 7.3, 18.36], [4.17, 4.38, 19.81], [6.7, 5.84, 19.8], [4.17, 7.3, 19.81], [2.03, 0.72, 1.38], [0.83, 2.93, 1.38], [3.32, 2.94, 1.36], [4.57, 0.78, 1.36], [3.32, 0.03, 3.44], [2.06, 2.21, 3.45], [-0.46, 2.22, 3.45], [0.79, 0.03, 3.44], [0.8, 1.51, 5.54], [-0.47, 3.69, 5.51], [2.05, 3.69, 5.52], [3.32, 1.5, 5.51], [2.06, 0.79, 7.63], [0.78, 2.99, 7.64], [3.33, 2.98, 7.59], [4.59, 0.76, 7.55], [3.36, -0.04, 9.63], [-0.58, 2.19, 9.8], [0.79, -0.02, 9.73], [3.15, 0.75, 11.87], [0.66, 1.13, 11.87], [0.06, 3.54, 11.79], [-0.49, 5.1, 1.37], [-1.7, 7.31, 1.37], [0.8, 7.32, 1.36], [2.04, 5.16, 1.37], [0.79, 4.41, 3.44], [-0.46, 6.6, 3.43], [-3.0, 6.6, 3.43], [-1.74, 4.4, 3.43], [-1.74, 5.88, 5.48], [-3.0, 8.07, 5.48], [-0.47, 8.08, 5.5], [0.8, 5.89, 5.5], [-0.47, 5.18, 7.55], [-1.74, 7.36, 7.52], [0.8, 7.36, 7.56], [2.06, 5.15, 7.58], [0.76, 4.59, 9.69], [-0.52, 6.68, 9.61], [-2.92, 6.56, 9.59], [-1.66, 4.42, 9.6], [-0.98, 8.25, 11.68], [0.46, 6.2, 11.8], [-1.83, 5.76, 11.74], [-3.42, 7.47, 11.8], [4.56, 5.09, 1.37], [3.36, 7.31, 1.37], [5.85, 7.31, 1.36], [7.1, 5.16, 1.37], [5.85, 4.41, 3.42], [4.59, 6.59, 3.43], [2.06, 6.61, 3.43], [3.31, 4.4, 3.43], [3.31, 5.88, 5.48], [2.06, 8.08, 5.5], [4.59, 8.06, 5.5], [5.86, 5.88, 5.5], [4.58, 5.18, 7.52], [3.31, 7.34, 7.54], [5.86, 7.34, 7.57], [7.14, 5.17, 7.61], [5.8, 4.45, 9.55], [4.57, 6.67, 9.6], [2.03, 6.62, 9.62], [3.42, 4.54, 9.65], [5.18, 7.88, 11.74], [4.78, 5.54, 11.78], [2.35, 4.64, 11.84], [2.72, 7.15, 11.86], [2.08, 2.36, 10.06]], "top_of_the_easiest_route_A": [[2.48, 4.38, 21.23], [2.49, 1.46, 21.23], [-0.05, 2.93, 21.23], [1.62, 0.02, 22.7], [4.19, 1.46, 22.7], [1.63, 2.9, 22.7], [-0.05, 8.76, 21.23], [-0.04, 5.84, 21.23], [-2.58, 7.31, 21.23], [-0.9, 4.4, 22.7], [1.66, 5.84, 22.7], [-0.9, 7.28, 22.7], [5.01, 8.76, 21.23], [5.01, 5.84, 21.23], [2.48, 7.31, 21.23], [4.15, 4.4, 22.7], [6.72, 5.84, 22.7], [4.15, 7.28, 22.7], [0.8, 1.46, 24.98], [-0.38, 3.5, 25.01], [2.15, 3.8, 25.01], [3.15, 1.46, 25.01], [-1.73, 5.84, 24.98], [-2.91, 7.88, 25.01], [-0.38, 8.18, 25.01], [0.62, 5.84, 25.01], [3.32, 5.84, 24.98], [2.14, 7.88, 25.01], [4.68, 8.18, 25.01], [5.68, 5.84, 25.01], [1.61, 0.01, 14.03], [4.16, 1.5, 14.14], [1.61, 2.89, 14.05], [2.45, 4.38, 15.47], [2.46, 1.46, 15.52], [-0.07, 2.92, 15.5], [1.62, -0.0, 16.92], [4.15, 1.46, 16.94], [1.62, 2.92, 16.92], [4.99, -0.0, 18.36], [2.47, 1.46, 18.37], [-0.06, 2.92, 18.36], [1.63, 0.0, 19.81], [4.16, 1.46, 19.81], [1.63, 2.92, 19.81], [-0.95, 4.36, 14.05], [1.58, 5.8, 13.93], [-0.93, 7.29, 14.04], [-0.07, 8.76, 15.49], [-0.07, 5.83, 15.48], [-2.59, 7.33, 15.53], [-0.91, 4.38, 16.92], [1.62, 5.84, 16.89], [-0.9, 7.3, 16.92], [2.47, 4.38, 18.36], [-0.06, 5.84, 18.36], [-2.59, 7.31, 18.37], [-0.9, 4.38, 19.81], [1.63, 5.84, 19.8], [-0.9, 7.3, 19.81], [4.14, 4.39, 14.0], [6.7, 5.84, 14.01], [4.11, 7.29, 13.98], [4.97, 8.75, 15.5], [4.99, 5.85, 15.47], [2.44, 7.29, 15.45], [4.15, 4.39, 16.91], [6.68, 5.84, 16.91], [4.14, 7.3, 16.9], [7.52, 4.38, 18.36], [5.0, 5.84, 18.36], [2.47, 7.3, 18.35], [4.16, 4.38, 19.81], [6.69, 5.84, 19.81], [4.16, 7.3, 19.8], [2.09, 0.7, 1.36], [0.89, 2.91, 1.36], [3.38, 2.91, 1.35], [4.63, 0.77, 1.36], [3.43, -0.01, 3.4], [2.16, 2.18, 3.42], [-0.37, 2.2, 3.44], [0.89, 0.0, 3.42], [0.92, 1.47, 5.49], [-0.33, 3.66, 5.52], [2.19, 3.62, 5.51], [3.48, 1.45, 5.45], [2.22, 0.75, 7.48], [0.95, 2.92, 7.6], [3.52, 2.9, 7.55], [4.82, 0.73, 7.46], [3.56, -0.1, 9.29], [2.27, 2.21, 9.62], [-0.29, 2.19, 9.77], [1.1, 0.0, 9.66], [2.66, 3.51, 11.76], [1.03, 1.42, 11.76], [-0.43, 5.08, 1.37], [-1.64, 7.29, 1.36], [0.85, 7.3, 1.35], [2.1, 5.14, 1.37], [0.9, 4.38, 3.44], [-0.35, 6.57, 3.42], [-2.89, 6.57, 3.41], [-1.63, 4.38, 3.42], [-1.56, 5.84, 5.46], [-2.84, 8.01, 5.49], [-0.31, 8.04, 5.48], [0.96, 5.84, 5.5], [-0.25, 5.12, 7.59], [-1.5, 7.3, 7.52], [1.01, 7.32, 7.56], [2.26, 5.06, 7.56], [1.07, 4.4, 9.69], [-0.17, 6.6, 9.65], [-2.72, 6.54, 9.54], [-1.48, 4.41, 9.67], [-0.2, 8.15, 11.75], [0.28, 3.66, 11.84], [-0.92, 5.74, 11.81], [-2.56, 7.52, 11.83], [4.62, 5.07, 1.37], [3.42, 7.29, 1.35], [5.91, 7.3, 1.36], [7.16, 5.15, 1.37], [5.95, 4.38, 3.43], [4.69, 6.55, 3.42], [2.17, 6.57, 3.42], [3.41, 4.35, 3.42], [3.47, 5.79, 5.45], [2.21, 8.03, 5.46], [4.74, 8.02, 5.45], [5.99, 5.84, 5.51], [4.79, 5.08, 7.56], [3.53, 7.22, 7.42], [6.04, 7.3, 7.6], [7.31, 5.13, 7.59], [6.11, 4.32, 9.6], [4.79, 6.56, 9.64], [2.32, 6.52, 9.56], [3.62, 4.34, 9.65], [5.54, 7.73, 11.78], [5.73, 5.43, 11.7], [3.46, 5.78, 11.71], [1.97, 7.5, 11.77], [3.65, 0.8, 11.6]]}, "run_times": ["search for forms and paths on the learned potential PET-MAD, 27 runs (107 to 148 atoms): 2 to 4,413 s each on 8 vCPUs (AMD EPYC, Intel Xeon).", "search for forms and paths on the learned potential PET-MAD, 3 runs (146 to 148 atoms): 2 to 2,343 s each on 16 vCPUs (Intel Xeon).", "force constants on the learned potential PET-MAD, from which DFT's optimiser starts, 27 runs (146 to 148 atoms): 47 to 209 s each on 8 vCPUs (AMD EPYC, Intel Xeon).", "r²SCAN relaxations of forms, paths and saddles in the DFT code, 32 runs (146 to 148 atoms): 11 to 240 s each on one H100.", "r²SCAN single point, with a search for lower electronic states, in the DFT code, 6 runs (107 to 147 atoms): 446 to 1,819 s each on 16 vCPUs (AMD EPYC, AMD EPYC 9755, Intel Xeon, Intel Xeon 6975P-C).", "PBEsol stresses of the perfect crystal, for its lattice, in the DFT code (1 atoms): 4 s on 16 vCPUs (AMD EPYC).", "PBEsol single point, with a search for lower electronic states, in the DFT code, 4 runs (107 to 147 atoms): 253 to 1,027 s each on 16 vCPUs (AMD EPYC, Intel Xeon, Intel Xeon 6975P-C).", "RPBE stresses of the perfect crystal, for its lattice, in the DFT code (1 atoms): 5 s on 16 vCPUs (AMD EPYC).", "RPBE single point, with a search for lower electronic states, in the DFT code, 4 runs (107 to 147 atoms): 441 to 1,061 s each on 16 vCPUs (AMD EPYC 9755, Intel Xeon, Intel Xeon 6975P-C).", "r²SCAN relaxations of forms, paths and saddles in the DFT code, 6 runs (107 to 146 atoms): 104 to 931 s each on 8 vCPUs (AMD EPYC, AMD EPYC 9755).", "r²SCAN single point, with a search for lower electronic states, in the DFT code, 11 runs (108 to 146 atoms): 42 to 124 s each on one H100.", "PBEsol single point, with a search for lower electronic states, in the DFT code, 5 runs (108 to 146 atoms): 26 to 42 s each on one H100.", "RPBE single point, with a search for lower electronic states, in the DFT code, 5 runs (108 to 146 atoms): 26 to 57 s each on one H100.", "r²SCAN relaxations of forms, paths and saddles in the DFT code, 2 runs (148 atoms): 646 to 1,078 s each on 16 vCPUs (Intel Xeon, Intel Xeon 6975P-C).", "r²SCAN single point, with a search for lower electronic states, in the DFT code (147 atoms): 59 s on one H200.", "PBEsol single point, with a search for lower electronic states, in the DFT code (147 atoms): 34 s on one H200.", "RPBE single point, with a search for lower electronic states, in the DFT code (147 atoms): 35 s on one H200."]}